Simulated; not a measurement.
{"film": "amorphous In–Si oxide (In:Si = 14:1)", "defect": "an oxygen vacancy", "series": "Oxygen vacancies in amorphous In–Si oxide (In:Si = 14:1), from site to site", "method": "Plane-wave PAW DFT in our DFT code, at the one k-point (¼, ¼, ¼) and at the film's own fixed lattice. r²SCAN found the structures, with the middle of a smooth cutoff at 330 eV in the searches and then at 540 eV. HSE06, DD-PBE0 and HISS are single points at those structures, at 510 eV. DD-PBE0 has 1/ε∞ = 0.252 of exact exchange, by the film's calculated ε∞, and HISS is a double range-separated hybrid. An even number of electrons was relaxed without spin, and then tested for a lower magnetic state in r²SCAN, but in the hybrids only at saddles with a narrow gap. \"HSE06, relaxed\" is no single point, but has each structure converged again in HSE06. At each charge DFT relaxed starting structures about the site, and for a full shell that stayed there a learned potential proposed more. The lowest form at the site was taken, which needn't be the lowest in the cell. Where hops were searched, it then settled, step by step, into any lower minimum that it reaches with its electrons kept, either over less than 0.2 eV or, if that minimum is no hop away, by a way no higher than its lowest hop. Values are for the settled form unless they say otherwise. A vacancy lies at that O site of the perfect film which is left over when all O are matched to those by the least movement, so it can move while trapped electrons stay on some of the same metals. An ionised one often settles at another site, and its main level then includes that move. Annealing, which wasn't done, would let an ionised one find lower sites and the glass close up further about it, and so raise its levels. Where no other start held two electrons, some moved metals or an O by 1 to 3 Å to make room for them, and how fast such a form arises is unknown. A hop moves an O or H by over 1.5 Å to another site, or changes what an H is bonded to. It keeps any trapped electrons at every minimum and saddle on its way, and in r²SCAN has a barrier back of at least 0.15 eV. Its barrier is r²SCAN's highest saddle over the start, with no zero-point energy or correction for images. Where it has several, those within 0.1 eV of that one were tested too, and some lower ones, as where its prefactor is large. Its rate adds the waiting time over any of them that lengthens the wait by a quarter or more in some method. An untested one may still be the slowest. A rate is along that one way, and counts no time in any minimum but the start. A hop's end may fall further. A single hop may be undone, so these aren't the activation energies of diffusion. Climbing-image nudged elastic bands (NEBs) ran towards the likeliest neighbouring minima. A saddle was sought at each hump, and any that converged was relaxed down both sides, until saddles, or NEBs with no hump, joined the two ends, or a few rounds had run. The lowest hops found are given, with each sort of end in turn. Rates are from harmonic transition-state theory with quantum modes and no thermal expansion, times Skodje and Truhlar's tunnelling factor for a parabolic barrier. A prefactor is one saddle's rate divided by exp(−barrier/kT), so it includes the zero-point energy, which the barrier leaves out. Every method's rate has r²SCAN's prefactor, in which any other mode within 15 cm⁻¹ of zero counts as 15. The modes are the whole cell's, at the lower cutoff. Structures and charges are r²SCAN's. A metal counts as bonded to O and to H within 2.65 and 2.45 Å for In and 2.15 and 1.95 Å for Si. A bond to O is broken or made if it passes that by 0.15 Å on both sides. Coordinates are in Å from the O, the vacant site, the H or the middle of two H.", "film's_making": "The film is modelled by 6 cubic and periodic cells of 152 atoms, with no surface and no hydrogen of their own. They're fully oxidised (In at +3, Si at +4), so no cation dopes them, and they have no carriers. A learned potential cooled each from a melt, at 30 K/ps from 1,900 to 700 K, at no pressure. Its cations began mixed at random, and cells so small can't show whether they would separate. 1 more of this film's cells was dropped for beginning to crystallise. r²SCAN relaxed the cells to zero pressure, though a cube keeps a shear stress, mostly of 1 to 2 GPa, and aged them: it put a vacancy (neutral, and +2) or a proton at each O, or a hydride beside each metal atom, relaxed, undid that and relaxed again, and kept forms that were over 0.04 eV lower with no O–O or metal–metal bond. A wider search can still find lower ones. A sputtered or ALD film isn't made so, and its structure may differ.", "known_errors": "A random sample of defects was repeated, across some tens of amorphous oxides of In or Sn with various other cations. At the same structures, 55 r²SCAN barriers differed in VASP by 0.04 eV (root mean square; 5% of their mean). Against the RPA at the same structures, 227 barriers differed by 14% of their mean in r²SCAN, 8% in HSE06, 7% in DD-PBE0 and 18% in HISS (root mean squares). On average r²SCAN's were 7% lower, and HISS's 7% higher. The following tests are of the same methods in amorphous In–Ga–Zn oxides, and not in this film. At 34 sites r²SCAN's search was repeated with twice the effort and another seed. Of their 50 lowest barriers, 37 stayed within 0.05 eV. The rest moved by a median of 24%, and three several-fold, mostly as the defect began in another form. At the full cutoff and with opposite finite differences, 12 hops' r²SCAN prefactors moved by 0.08 of a decade (root mean square; 20%), but the harmonic approximation itself wasn't tested. Converged again in cells eight times as large, in r²SCAN at the lower cutoff, 61 barriers moved by 0.10 eV (root mean square; 12% of their mean), and most where the defect rearranges the film widely. Nine more had saddles whose filled level lay over r²SCAN's conduction edge or within 0.3 eV of it, and at least four of those ionised. Even with their electrons kept at the defect, the nine fell by 25% on average (17% in HSE06 at those structures), and two by over 75%. ", "lab_check": "Nothing that this method gives for defects in this film has been checked against measurements. Against six measured amorphous oxides with Sn or Mg, HSE06's gaps were on average 31% too narrow, and HISS's and DD-PBE0's 12 and 15% off (root mean squares). What follows is of the same method in oxides of In, Ga and Zn alone. We found no measured barrier or rate that is known to be this defect's, so these values are unchecked. Models of films' anneals and transistors' drift that were built on like calculations have missed their tests against measurements.", "cell": {"atoms": "In56 Si4 O92", "side_Å": 12.56, "film's_density_g/cm³": 6.66}, "site": "cell 1, site 115 (In4), an O that was chosen at random, apart from its cell's others, but its defect then led to a lower form of the cell, in which it needn't be a typical one", "charges": [{"charge": "+2", "start": {"vacant_O_site_in_the_perfect_film,_which_isn't_the_chosen_one": {"its_metals_(and_how_many_O_each_has)": "In at 2.06 Å (5 O), In at 2.16 Å (5 O), In at 2.28 Å (6 O), In at 2.51 Å (6 O)", "Bader_charge_e": -1.27, "electron's_potential_energy_over_the_mean_at_O_eV": 0.3}}, "search": "37 relaxations at neighbouring places, 80 NEBs and 90 saddles, after pooling with another search in this cell", "hops": [{"hop": "the vacancy moves", "saddles_on_the_way": 2, "film's_change": {"furthest_move": "O by 1.57 Å", "move_over_0.5_Å": "10 O and 1 In", "bonds_broken": "7 In–O", "bonds_made": "6 In–O and 1 Si–O"}, "saddle": {"its_unstable_mode_moves_most": "O", "moving_O's_metals": "In at 2.08 Å (5 O), In at 2.12 Å (5 O), In at 2.17 Å (6 O)", "atoms_within_3.5_Å_of_the_moving_O_xyz": "O 0.00 0.00 0.00; In -1.25 0.56 1.57; In -1.48 -0.45 -1.45; In 1.97 0.51 -0.77; O -2.76 0.48 0.02; O 2.44 0.45 1.32; O -1.15 -2.47 -0.86; O 1.73 -1.19 -1.99; In -0.80 -2.59 1.16; O 1.31 2.42 -1.44; O -0.43 0.67 -3.07; O -0.82 2.53 1.82; O -2.20 -1.24 2.12; O 1.21 -3.10 0.82; O -0.07 0.61 3.39; In 1.47 1.82 2.60", "imaginary_wavenumber_cm⁻¹": 59}, "end": {"metals_about_the_emptied_site": "In4"}, "end_over_the_start_eV": {"r²SCAN": 0.14, "HSE06": 0.21, "DD-PBE0": 0.22, "HISS": 0.41, "HSE06, relaxed": 0.19}, "barrier_eV": {"r²SCAN": 0.45, "HSE06": 0.47, "DD-PBE0": 0.48, "HISS": 0.56, "HSE06, relaxed": 0.44}, "barrier's_range_across_methods": {"eV": 0.12, "percent_of_their_mean": 24}, "zero-point_change_eV": -0.03, "rates": {"100 °C": {"prefactor_THz": 280.0, "log10_of_the_rate_per_second": {"r²SCAN": 8.4, "HSE06": 8.1, "DD-PBE0": 8.0, "HISS": 6.9, "HSE06, relaxed": 8.5}, "range_in_decades": 1.6}, "250 °C": {"prefactor_THz": 270.0, "log10_of_the_rate_per_second": {"r²SCAN": 10.1, "HSE06": 9.9, "DD-PBE0": 9.8, "HISS": 9.0, "HSE06, relaxed": 10.2}, "range_in_decades": 1.1}, "400 °C": {"prefactor_THz": 260.0, "log10_of_the_rate_per_second": {"r²SCAN": 11.0, "HSE06": 10.9, "DD-PBE0": 10.9, "HISS": 10.2, "HSE06, relaxed": 11.1}, "range_in_decades": 0.9}}}, {"hop": "the vacancy moves", "saddles_on_the_way": 4, "at_the_highest": "a rearrangement on the way", "film's_change": {"furthest_move": "O by 2.23 Å", "move_over_0.5_Å": "6 O and 3 In", "bonds_broken": "8 In–O", "bonds_made": "10 In–O"}, "saddle": {"its_unstable_mode_moves_most": "O", "moving_O's_metals": "In at 2.05 Å (5 O), In at 2.16 Å (6 O), In at 2.23 Å (5 O)", "atoms_within_3.5_Å_of_the_moving_O_xyz": "O 0.00 0.00 0.00; In 0.38 1.60 -1.23; In -0.78 -1.41 -1.44; In -0.51 -1.05 1.90; O -0.46 -2.60 0.59; O -0.74 0.42 -2.74; O -0.30 0.71 2.84; O -2.72 -0.75 -0.87; O 2.28 -0.32 2.02; In -2.97 0.75 0.52; O 2.62 1.44 -0.97; In 3.17 -0.39 0.08; O 0.57 3.19 0.13; O -2.68 -0.85 1.90; In -0.33 2.67 2.21", "imaginary_wavenumber_cm⁻¹": 81}, "end": {"metals_about_the_emptied_site": "In4"}, "end_over_the_start_eV": {"r²SCAN": 0.8, "HSE06": 0.65, "DD-PBE0": 0.65, "HISS": 0.55, "HSE06, relaxed": 0.62}, "barrier_eV": {"r²SCAN": 1.0, "HSE06": 0.82, "DD-PBE0": 0.82, "HISS": 0.7, "HSE06, relaxed": 0.79}, "barrier's_range_across_methods": {"eV": 0.31, "percent_of_their_mean": 37}, "zero-point_change_eV": 0.04, "rates": {"100 °C": {"prefactor_THz": 1.6, "log10_of_the_rate_per_second": {"r²SCAN": -1.3, "HSE06": 1.2, "DD-PBE0": 1.2, "HISS": 2.8, "HSE06, relaxed": 1.6}, "range_in_decades": 4.1}, "250 °C": {"prefactor_THz": 2.1, "log10_of_the_rate_per_second": {"r²SCAN": 2.7, "HSE06": 4.5, "DD-PBE0": 4.5, "HISS": 5.6, "HSE06, relaxed": 4.7}, "range_in_decades": 3.0}, "400 °C": {"prefactor_THz": 2.4, "log10_of_the_rate_per_second": {"r²SCAN": 4.9, "HSE06": 6.3, "DD-PBE0": 6.3, "HISS": 7.2, "HSE06, relaxed": 6.5}, "range_in_decades": 2.3}}}, {"hop": "the vacancy moves", "saddles_on_the_way": 5, "at_the_highest": "a rearrangement on the way", "film's_change": {"furthest_move": "O by 1.78 Å", "move_over_0.5_Å": "10 O and 3 In", "bonds_broken": "13 In–O", "bonds_made": "10 In–O"}, "saddle": {"its_unstable_mode_moves_most": "O", "moving_O's_metals": "In at 2.12 Å (6 O), In at 2.18 Å (5 O), In at 2.37 Å (6 O), In at 2.59 Å (5 O)", "atoms_within_3.5_Å_of_the_moving_O_xyz": "O 0.00 0.00 0.00; In -2.00 -0.71 0.14; In 1.46 0.83 -1.40; In 1.48 0.72 1.71; O 0.99 2.26 0.18; In -1.09 2.35 -0.06; O -1.02 -2.61 -0.30; O -2.20 1.14 1.34; In 0.30 -2.52 1.41; O 1.95 -1.28 1.87; O -1.53 -1.60 2.14; O 0.08 1.03 -2.94; O 3.11 -0.36 -1.06"}, "end": {"metals_about_the_emptied_site": "In3"}, "end_over_the_start_eV": {"r²SCAN": 0.89, "HSE06": 0.58, "DD-PBE0": 0.58, "HISS": 0.27, "HSE06, relaxed": 0.55}, "barrier_eV": {"r²SCAN": 1.11, "HSE06": 1.07, "DD-PBE0": 1.08, "HISS": 1.09}, "barrier's_range_across_methods": {"eV": 0.03, "percent_of_their_mean": 3}, "notes": ["At the saddle, a run in relaxed HSE06 failed.", "It has no rates, as the start or the saddle has another imaginary mode, or the saddle none."]}]}, {"charge": "0", "start": {"vacant_O_site_in_the_perfect_film": {"its_metals_(and_how_many_O_each_has)": "In at 2.09 Å (5 O), In at 2.19 Å (6 O), In at 2.23 Å (7 O), In at 2.27 Å (6 O)", "Bader_charge_e": -1.29, "electron's_potential_energy_over_the_mean_at_O_eV": -0.17}, "trapped_electrons": {"of_the_highest_filled_level": "In with 4 O has 23% (and gains 0.77 e), In with 5 O has 8% (and gains 0.24 e)", "closest_of_those_metals": "In–In at 3.13 Å, against 3.57 in the perfect film"}}, "search": "15 relaxations at neighbouring places, 9 NEBs and 12 saddles", "ionising": "It can give electrons to the conduction band. In r²SCAN the lowest such way found has its top 0.19 eV over the start. That is only an upper bound, and has no rate, since the band lies well over its true edge at this k-point.", "hops": "None with a converged saddle and its electrons trapped all the way was found within about 3.5 eV, which doesn't show that there is none.", "notes": ["The search went on past any minimum in which its electrons stayed on the same two metals, or in the same lone pair of a Sn, Sb or Ge, and counted that as its own site."]}], "note_on_the_runs": "A run of rough relaxations has up to four, with the time of all and the steps of the longest.", "run_times": ["rough r²SCAN relaxations of a search, in our DFT code, 36 runs (151 atoms): 201 to 1,716 s each on 4 vCPUs (AMD EPYC, AMD EPYC 9755, Intel Xeon).", "rough r²SCAN bands, with their saddles and descents, in our DFT code, 146 runs (151 atoms): 133 to 4,727 s each on 4 vCPUs (AMD EPYC, AMD EPYC 9755, Intel Xeon).", "r²SCAN saddle search and single point, in our DFT code, 6 runs (151 atoms): 204 to 435 s each on 8 vCPUs (AMD EPYC, AMD EPYC 9755, Intel Xeon).", "a rough r²SCAN saddle and its descents, in our DFT code, 2 runs (151 atoms): 215 to 855 s each on 4 vCPUs (AMD EPYC 9755, Intel Xeon).", "single points in HSE06, DD-PBE0, HISS, with the search for lower states, in our DFT code, 6 runs (151 atoms): 34 to 49 s each on one H100.", "HSE06 saddle search and single point, in our DFT code, 2 runs (151 atoms): 25 to 33 s each on one H100.", "r²SCAN relaxation and single point, in our DFT code, 3 runs (151 atoms): 195 to 242 s each on 8 vCPUs (AMD EPYC 9755, Intel Xeon).", "HSE06 relaxation and single point, in our DFT code, 3 runs (151 atoms): 19 to 21 s each on one H100.", "the whole cell's rough r²SCAN force constants, by finite differences, in our DFT code, 5 runs (151 atoms): 124 to 147 s each on one H100.", "single points in r²SCAN, HSE06, DD-PBE0, HISS, with the search for lower states, in our DFT code, 2 runs (151 atoms): 40 to 54 s each on one H100."]}